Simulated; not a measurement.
{"series": "Local modes of B_Ge–O_i(-1) across hosts", "what_changes": "the host", "about": "These values are gathered from the members' own records, and the series may have further members that aren't given here. A pair of members is compared in the methods that have both. The methods disagree on it if two put it in opposite orders, each by more than any stated margin, and it's otherwise too close to tell if one is within that margin. Signs are counted likewise. A percentage is null where the mean size is within the margin. Agreement between methods doesn't show that they're right.", "quantities": [{"quantity": "the harmonic wavenumber of the highest local vibrational mode of the defect's light atoms and their neighbours, in cm⁻¹", "methods_and_checks": ["Plane-wave PAW DFT in VASP, by finite displacements, in cells of 64 to 224 sites. Each method relaxes the defect itself, on one fixed lattice. A mode counts as local only outside the host's phonon bands, so a defect with none may still vibrate faster than one whose mode lies in a gap between them. Another method's value is for the mode that is highest in r²SCAN, though it may not be that method's own highest. It's r²SCAN's value times their ratio, which may be from a smaller cell or fewer k-points. A small v is a vacancy. For modes of heavier atoms, r²SCAN passed a check against 45 measured lines in semiconductors, with none in an oxide. It found no mode for one. Its harmonic values of the rest were 2.0% off on average and 9% at worst, and its changes between defects in one host were 8% off, with the right sign in 269 of the 270 that were over 3%. HSE06 was about 2% off, and PBEsol and RPBE 3 to 4% too low."], "members": [{"member": "SiGe, ordered as zinc blende (the real alloy is random)", "note": "In r²SCAN it lies 184% above the host's phonon bands. The light atom with the largest share is O (71%), which is nearest to B at 1.41 Å and Si at 1.59 Å.", "r²SCAN": 1182.0, "HSE06": 1215.0, "PBEsol": 1170.0, "RPBE": 1147.0}, {"member": "germanium", "note": "In r²SCAN it lies 283% above the host's phonon bands. The light atom with the largest share is O (53%), which is nearest to B at 1.37 Å and Ge at 1.78 Å.", "r²SCAN": 1137.0, "HSE06": 1156.0, "PBEsol": 1125.0, "RPBE": 1101.0}], "agreement": {"margin": 10.0, "all methods": {"on_each_member's_sign": {"agree": 2, "disagree": 0}, "on_each_pair's_order": {"agree": 1, "disagree": 0}}, "HSE06 against r²SCAN": {"on_each_member's_sign": {"agree": 2, "disagree": 0}, "on_each_pair's_order": {"agree": 1, "disagree": 0}, "mean_difference": 26.0, "mean_absolute_difference_as_percent_of_the_mean_size": 2.2, "mean_absolute_difference_in_changes_between_members_as_percent_of_their_mean_size": 31.1}, "PBEsol against r²SCAN": {"on_each_member's_sign": {"agree": 2, "disagree": 0}, "on_each_pair's_order": {"agree": 1, "disagree": 0}, "mean_difference": -12.0, "mean_absolute_difference_as_percent_of_the_mean_size": 1.0, "mean_absolute_difference_in_changes_between_members_as_percent_of_their_mean_size": 0.0}, "RPBE against r²SCAN": {"on_each_member's_sign": {"agree": 2, "disagree": 0}, "on_each_pair's_order": {"agree": 1, "disagree": 0}, "mean_difference": -35.5, "mean_absolute_difference_as_percent_of_the_mean_size": 3.1, "mean_absolute_difference_in_changes_between_members_as_percent_of_their_mean_size": 2.2}}}]}